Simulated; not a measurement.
{"material": "Pm-3m YPd₃(111) on P-3m1 SrMg₂N₂(0001)", "family": "metals on semiconductors and insulators", "design": {"substrate": "SrMg2N2", "film": "YPd3", "fit": 1}, "method": "One abrupt interface between two stoichiometric slabs in vacuum, at 0 K, with the film strained to the substrate. Indices are on the axes of each space group's standard setting. Each crystal was relaxed beforehand in r²SCAN+rVV10 in VASP. The learned potential PET-MAD ranked its faces and endings, and with D3 chose the arrangement, and but for magnetic metals and some other magnets set the film's thinning and inner displacements and each slab's far face, which DFT holds as they are. r²SCAN+rVV10 in our DFT code (PAW, 480 eV, dipole correction) relaxed up to 6 Å on each side of the interface, and the same atoms of each slab alone, for up to three pairs of endings. The values are those of the pair with the highest work of separation less the cost of its two cuts, which is the potential's less what the bare slabs gain in DFT. Band edges are those of the unstrained bulk crystals in HSE06, plus any spin–orbit shift from r²SCAN in VASP, lined up by the atoms' potentials in each slab's middle, and followed to the interface along any field there.", "check_against_measurements": {"summary": "The barriers were compared with published measurements on 249 pairs, whatever face was measured and with a pair's two barriers related by its measured gap, and were 0.45 eV off for electrons and 0.53 for holes (root mean square), with the largest misses on wide gaps. Their differences between two substrates under one metal beat predicting none, though for electrons only narrowly without the gaps of over 5 eV, but those between two metals on one substrate didn't: they were 0.44 eV off against 0.38, though 70% of those measured at 0.2 eV or more had the right sign. The works were compared with those of 62 pairs, mostly from liquid drops on ceramics or glass and then raised by 28% (the median by which the solid metals' calculated surface energies exceed their liquids' measured surface tensions), and were 0.76 J/m² too high on average, most of all on nitrides, SiC and diamond, and their differences were worse than predicting none (1.04 against 0.54 J/m²). The dipole is unchecked. Where two metals' barriers were calculated to differ by 0.65 eV or more, the measured difference was typically a third of that, so a ranking of metals is the calculation's, and may not hold in real contacts. The 25 electron barriers that were calculated at 0.6 eV or less, with 1.5 eV or more for holes, were 0.5 eV too low on average. About a fifth of the library was added after this comparison: most of its magnets, ordered alloys and semimetals, every crystal of over 24 atoms, and those with Pr, Nd or a noble gas. Eleven electron barriers with those metals, seven of them Cr's, were then 0.77 eV off, or 0.43 without Cr on BN, which was 2.2 eV too low. Three more were stopped unfinished.", "properties": {"electron barrier": {"bar": "missed, with an error in a change of substrate of 0.63 eV, against a bar of 0.40 and 1.31 for predicting no change", "least_change_taken_as_resolved": "0.65 eV"}, "hole barrier": {"bar": "missed, with an error in a change of substrate of 0.80 eV, against a bar of 0.40 and 1.71 for predicting no change", "least_change_taken_as_resolved": "0.8 eV"}}, "failed": {"a barrier's change between two metals on one substrate": "an error of 0.44 eV, against a bar of 0.40 and 0.38 for predicting no change", "work of separation": "an error in a change of 1.04 J/m², against a bar of 0.45 and 0.54 for predicting no change"}}, "known_limit": "Against measurements of liquid metals on crystals with a gap, this method's works of separation did worse than predicting no change. They are those of ideal, clean faces, and can be many times the measured ones, above all on diamond, SiC and nitrides.", "warnings": ["Nothing tests how far the two crystals would react in time, or whether this interface could be grown. Other faces, endings or oxygen contents can give very different values."], "substrate": {"formula": "SrMg2N2", "space_group": "P-3m1", "lattice_lengths_A": [3.603, 3.603, 6.334], "face": "(0001)", "cells_in_the_ending": 1, "outer_planes_before_relaxing": "Mg, N at 0.6 Å, Sr at 2.3 Å", "on_the_relaxed_bare_face": "each element's outermost atom lies at a depth of 0.0 Å for Mg, 0.6 Å for N and 2.3 Å for Sr", "hse06_gap_eV": 2.95, "r2scan_rvv10_gap_without_spin_orbit_coupling_eV": 2.42, "spin_orbit_coupling_included": true, "bare_ionisation_energy_eV": 3.93, "bare_electron_affinity_eV": 0.99}, "film": {"formula": "YPd3", "space_group": "Pm-3m", "lattice_lengths_A": [4.083, 4.083, 4.083], "face": "(111)", "cells_in_the_ending": 1, "outer_planes_before_relaxing": "YPd₃, YPd₃ at 2.4 Å", "on_the_relaxed_bare_face": "each element's outermost atom lies at a depth of 0.0 Å for Y and 0.3 Å for Pd", "note": "The lattice lengths are the unstrained crystal's, and the bare levels the strained film's.", "bare_work_function_eV": 4.01}, "fit": "3 cells of YPd₃(111) on 7 of SrMg₂N₂(0001), with [1-21] along [5-4-10], in 78.7 Å² and 165 atoms; the film is strained by −4.7% and −4.7% in the plane and +3.8% along its normal", "values": {"electron_barrier_eV": 1.64, "hole_barrier_eV": 1.3, "work_of_separation_J_per_m2": 1.5, "shortest_distance_across_A": 2.35, "interface_dipole_eV": 1.38}, "standard_errors": {}, "definitions": {"electron_barrier_eV": "The substrate's conduction edge less the Fermi level.", "hole_barrier_eV": "The Fermi level less the substrate's valence edge.", "work_of_separation_J_per_m2": "The energy to part the interface into two relaxed slabs, with the film still strained.", "shortest_distance_across_A": "The shortest distance between an atom of the substrate and one of the film.", "interface_dipole_eV": "How far joining raises the film's levels against the substrate's, from where a common vacuum level puts them."}, "search": ["the learned potential PET-MAD, with D3's dispersion, relaxed 32 placings, and has a work of separation of 1.71 J/m² for this one", "SrMg₂N₂ ends, before relaxing and in one cell of its face, in Mg, N at 0.6 Å, Sr at 2.3 Å", "YPd₃ ends, before relaxing and in one cell of its face, in YPd₃, YPd₃ at 2.4 Å"], "other_endings": [], "bonding": "shortest distance across 2.35 Å (Y–N, the film's atom first); contacts within 1.17 times their covalent radii and 0.7 Å of both atoms' shortest: Y–N 3.8 per nm² at 2.35–2.36 Å, Pd–Mg 19.1 per nm² at 2.67–3.17 Å, Y–Mg 3.8 per nm² at 2.80 Å", "structure": {"cell_A": [[-1.801, 9.36, 0.0], [-7.205, -6.24, 0.0], [0.0, 0.0, 43.2]], "symbols": "Mg N Sr N Mg Mg N Sr N Mg Mg N Sr N Mg Mg N Sr N Mg Mg N Sr N Mg Mg N Sr N Mg Mg N Sr N Mg Mg N Sr N Mg Mg N Sr N Mg Mg N Sr N Mg Mg N Sr N Mg Mg N Sr N Mg Mg N Sr N Mg Mg N Sr N Mg Mg N Sr N Mg Mg N Sr N Mg Mg N Sr N Mg Mg N Sr N Mg Mg N Sr N Mg Mg N Sr N Mg Mg N Sr N Mg Y Pd Pd Pd Y Pd Pd Pd Y Pd Pd Pd Y Pd Pd Pd Y Pd Pd Pd Y Pd Pd Pd Y Pd Pd Pd Y Pd Pd Pd Y Pd Pd Pd Y Pd Pd Pd Y Pd Pd Pd Y Pd Pd Pd Y Pd Pd Pd Y Pd Pd Pd Y Pd Pd Pd", "substrate_atoms": 105, "positions_from_the_learned_potential_A": [[-3.6, -2.08, 6.66], [-5.4, -1.04, 7.25], [-5.39, -3.11, 9.02], [-3.6, -2.08, 10.81], [-5.4, -1.04, 11.36], [-3.6, -2.08, 13.01], [-5.4, -1.04, 13.57], [-5.4, -3.12, 15.35], [-3.6, -2.08, 17.13], [-5.4, -1.04, 17.69], [-3.59, -2.12, 19.36], [-5.4, -1.05, 19.86], [-5.38, -3.13, 21.81], [-3.8, -2.07, 23.86], [-5.6, -0.77, 23.89], [-5.4, 1.04, 6.66], [-7.21, 2.08, 7.25], [-7.2, 0.01, 9.02], [-5.4, 1.04, 10.81], [-7.21, 2.08, 11.36], [-5.4, 1.04, 13.01], [-7.21, 2.08, 13.57], [-7.21, -0.0, 15.35], [-5.4, 1.04, 17.13], [-7.21, 2.08, 17.69], [-5.4, 1.04, 19.32], [-7.21, 2.08, 19.86], [-7.23, 0.0, 21.51], [-5.41, 1.04, 22.95], [-6.87, 2.11, 23.9], [-1.8, 1.04, 6.66], [-3.6, 2.08, 7.25], [-3.59, 0.01, 9.02], [-1.8, 1.04, 10.81], [-3.6, 2.08, 11.36], [-1.8, 1.04, 13.01], [-3.6, 2.08, 13.57], [-3.6, -0.0, 15.35], [-1.8, 1.04, 17.13], [-3.6, 2.08, 17.69], [-1.77, 1.06, 19.37], [-3.6, 2.09, 19.86], [-3.59, -0.02, 21.52], [-1.85, 1.02, 23.28], [-3.74, 1.76, 23.9], [-3.6, 4.16, 6.66], [-5.4, 5.2, 7.25], [-5.39, 3.13, 9.02], [-3.6, 4.16, 10.81], [-5.4, 5.2, 11.36], [-3.6, 4.16, 13.01], [-5.4, 5.2, 13.57], [-5.4, 3.12, 15.35], [-3.6, 4.16, 17.13], [-5.4, 5.2, 17.69], [-3.57, 4.19, 19.36], [-5.38, 5.2, 19.92], [-5.39, 3.14, 21.52], [-3.51, 3.98, 23.86], [-5.47, 4.83, 24.32], [-7.21, 4.16, 6.66], [-7.21, -4.16, 7.25], [-9.0, 3.13, 9.02], [-7.2, 4.16, 10.81], [-7.21, -4.16, 11.36], [-7.21, 4.16, 13.01], [-7.21, -4.16, 13.57], [0.0, 0.0, 15.35], [-7.21, 4.16, 17.13], [-7.21, -4.16, 17.69], [-7.24, 4.17, 19.37], [-7.21, -4.16, 19.9], [-0.02, -0.01, 21.81], [-7.17, 4.13, 23.28], [-7.2, -4.16, 24.18], [-7.21, -2.08, 6.66], [-1.8, 5.2, 7.25], [-1.79, 3.13, 9.02], [-7.2, -2.08, 10.81], [-1.8, 5.2, 11.36], [-7.21, -2.08, 13.01], [-1.8, 5.2, 13.57], [-1.8, 3.12, 15.35], [-7.21, -2.08, 17.13], [-1.8, 5.2, 17.69], [-7.2, -2.12, 19.37], [-1.81, 5.22, 19.92], [-1.8, 3.14, 21.81], [-7.2, -2.03, 23.28], [-1.44, 5.35, 24.32], [-1.8, 7.28, 6.66], [-1.8, -1.04, 7.25], [-3.59, 6.25, 9.02], [-1.8, 7.28, 10.81], [-1.8, -1.04, 11.36], [-1.8, 7.28, 13.01], [-1.8, -1.04, 13.57], [-3.6, 6.24, 15.35], [-1.8, 7.28, 17.13], [-1.8, -1.04, 17.69], [-1.84, 7.29, 19.36], [-1.81, -1.06, 19.92], [-3.61, 6.24, 21.98], [-1.7, 7.46, 23.87], [-2.08, -0.81, 24.31], [-6.01, 4.17, 36.54], [-2.4, 7.29, 36.19], [-3.3, 4.69, 36.19], [-3.31, -2.59, 36.19], [-4.8, -2.07, 33.8], [-4.81, 5.2, 33.88], [-2.11, -1.53, 33.88], [-5.69, -4.67, 33.88], [-3.6, 6.25, 31.43], [-7.2, 3.13, 31.43], [-4.5, -3.63, 31.43], [-4.5, 3.65, 31.43], [-6.04, 4.13, 29.05], [-2.38, 7.31, 29.09], [-3.29, 4.66, 29.09], [-3.33, -2.58, 29.09], [-4.64, -2.15, 26.14], [-4.79, 5.22, 26.86], [-2.1, -1.56, 26.86], [-5.71, -4.71, 26.53], [-7.81, -1.03, 36.54], [-4.2, 2.09, 36.19], [-5.11, -0.51, 36.19], [-6.91, 1.57, 36.19], [-8.41, 2.09, 33.8], [-6.62, 0.0, 33.88], [-5.71, 2.63, 33.88], [-2.09, 5.73, 33.88], [-5.4, 1.05, 31.43], [-1.8, 4.17, 31.43], [-8.11, 0.53, 31.43], [-6.3, -1.55, 31.43], [-7.75, -1.05, 29.05], [-4.2, 2.12, 28.91], [-5.08, -0.52, 28.9], [-6.92, 1.56, 28.9], [-8.55, 1.99, 26.14], [-6.56, 0.0, 26.48], [-5.73, 2.59, 26.49], [-2.11, 5.74, 26.85], [-2.41, 0.01, 36.54], [-6.01, -3.11, 36.19], [-6.91, -5.71, 36.19], [-1.51, 2.61, 36.19], [-3.0, 3.13, 33.8], [-1.21, 1.04, 33.88], [-7.51, -2.57, 33.88], [-3.89, 0.53, 33.88], [-7.2, -4.15, 31.43], [-3.6, -1.03, 31.43], [-2.7, 1.57, 31.43], [-0.9, -0.51, 31.43], [-2.41, 0.07, 29.05], [-5.98, -3.11, 28.91], [-6.92, -5.72, 28.91], [-1.5, 2.64, 28.91], [-3.01, 3.31, 26.12], [-1.23, 1.08, 26.53], [-7.46, -2.57, 26.53], [-3.91, 0.57, 26.49]], "relaxed_positions_A": [[-3.6, -2.08, 6.66], [-5.4, -1.04, 7.25], [-5.39, -3.11, 9.02], [-3.6, -2.08, 10.81], [-5.4, -1.04, 11.36], [-3.6, -2.08, 13.01], [-5.4, -1.04, 13.57], [-5.4, -3.12, 15.35], [-3.6, -2.08, 17.13], [-5.4, -1.04, 17.69], [-3.6, -2.12, 19.35], [-5.41, -1.04, 19.88], [-5.39, -3.13, 21.8], [-3.83, -2.07, 23.92], [-5.63, -0.78, 23.92], [-5.4, 1.04, 6.66], [-7.21, 2.08, 7.25], [-7.2, 0.01, 9.02], [-5.4, 1.04, 10.81], [-7.21, 2.08, 11.36], [-5.4, 1.04, 13.01], [-7.21, 2.08, 13.57], [-7.21, 0.0, 15.35], [-5.4, 1.04, 17.13], [-7.21, 2.08, 17.69], [-5.4, 1.04, 19.31], [-7.21, 2.08, 19.88], [-7.22, -0.0, 21.52], [-5.41, 1.04, 23.0], [-6.87, 2.15, 23.93], [-1.8, 1.04, 6.66], [-3.6, 2.08, 7.25], [-3.59, 0.01, 9.02], [-1.8, 1.04, 10.81], [-3.6, 2.08, 11.36], [-1.8, 1.04, 13.01], [-3.6, 2.08, 13.57], [-3.6, 0.0, 15.35], [-1.8, 1.04, 17.13], [-3.6, 2.08, 17.69], [-1.77, 1.06, 19.37], [-3.6, 2.08, 19.88], [-3.6, -0.01, 21.52], [-1.85, 1.01, 23.26], [-3.71, 1.75, 23.93], [-3.6, 4.16, 6.66], [-5.4, 5.2, 7.25], [-5.39, 3.13, 9.02], [-3.6, 4.16, 10.81], [-5.4, 5.2, 11.36], [-3.6, 4.16, 13.01], [-5.4, 5.2, 13.57], [-5.4, 3.12, 15.35], [-3.6, 4.16, 17.13], [-5.4, 5.2, 17.69], [-3.57, 4.18, 19.35], [-5.38, 5.21, 19.94], [-5.4, 3.13, 21.53], [-3.5, 3.97, 23.92], [-5.47, 4.84, 24.33], [-7.21, 4.16, 6.66], [-7.21, -4.16, 7.25], [-9.0, 3.13, 9.02], [-7.2, 4.16, 10.81], [-7.21, -4.16, 11.36], [-7.21, 4.16, 13.01], [-7.21, -4.16, 13.57], [0.0, 0.0, 15.35], [-7.21, 4.16, 17.13], [-7.21, -4.16, 17.69], [-7.24, 4.17, 19.37], [-7.2, -4.16, 19.92], [-0.01, -0.01, 21.8], [-7.15, 4.14, 23.27], [-7.21, -4.16, 24.18], [-7.21, -2.08, 6.66], [-1.8, 5.2, 7.25], [-1.79, 3.13, 9.02], [-7.2, -2.08, 10.81], [-1.8, 5.2, 11.36], [-7.21, -2.08, 13.01], [-1.8, 5.2, 13.57], [-1.8, 3.12, 15.35], [-7.21, -2.08, 17.13], [-1.8, 5.2, 17.69], [-7.2, -2.12, 19.37], [-1.82, 5.22, 19.94], [-1.8, 3.14, 21.8], [-7.21, -2.02, 23.26], [-1.45, 5.33, 24.33], [-1.8, 7.28, 6.66], [-1.8, -1.04, 7.25], [-3.59, 6.25, 9.02], [-1.8, 7.28, 10.81], [-1.8, -1.04, 11.36], [-1.8, 7.28, 13.01], [-1.8, -1.04, 13.57], [-3.6, 6.24, 15.35], [-1.8, 7.28, 17.13], [-1.8, -1.04, 17.69], [-1.84, 7.29, 19.35], [-1.81, -1.07, 19.94], [-3.6, 6.24, 21.91], [-1.69, 7.48, 23.93], [-2.08, -0.81, 24.33], [-5.99, 4.16, 36.58], [-2.39, 7.29, 36.23], [-3.29, 4.69, 36.23], [-3.29, -2.59, 36.23], [-4.79, -2.08, 33.84], [-4.8, 5.2, 33.91], [-2.09, -1.54, 33.91], [-5.68, -4.68, 33.91], [-3.59, 6.25, 31.46], [-7.19, 3.13, 31.46], [-4.49, -3.63, 31.46], [-4.49, 3.65, 31.46], [-6.04, 4.13, 29.09], [-2.37, 7.31, 29.12], [-3.28, 4.66, 29.12], [-3.32, -2.58, 29.13], [-4.61, -2.16, 26.13], [-4.8, 5.21, 26.9], [-2.1, -1.55, 26.89], [-5.71, -4.73, 26.5], [-7.8, -1.04, 36.58], [-4.19, 2.09, 36.23], [-5.09, -0.51, 36.23], [-6.89, 1.57, 36.23], [-8.39, 2.08, 33.84], [-6.6, -0.0, 33.91], [-5.69, 2.62, 33.91], [-2.07, 5.72, 33.91], [-5.39, 1.05, 31.46], [-1.78, 4.17, 31.46], [-8.09, 0.53, 31.46], [-6.29, -1.55, 31.46], [-7.73, -1.05, 29.08], [-4.2, 2.11, 28.92], [-5.07, -0.52, 28.92], [-6.92, 1.55, 28.93], [-8.57, 1.97, 26.14], [-6.55, -0.02, 26.52], [-5.75, 2.58, 26.53], [-2.09, 5.73, 26.89], [-2.39, 0.0, 36.58], [-5.99, -3.11, 36.23], [-6.89, -5.71, 36.23], [-1.49, 2.61, 36.23], [-2.99, 3.12, 33.84], [-1.2, 1.04, 33.91], [-7.49, -2.58, 33.91], [-3.88, 0.52, 33.91], [-7.19, -4.15, 31.46], [-3.59, -1.03, 31.46], [-2.68, 1.57, 31.46], [-0.88, -0.51, 31.46], [-2.4, 0.07, 29.08], [-5.97, -3.13, 28.88], [-6.92, -5.72, 28.89], [-1.49, 2.64, 28.89], [-3.03, 3.34, 26.14], [-1.25, 1.09, 26.51], [-7.45, -2.57, 26.51], [-3.9, 0.58, 26.52]], "largest_force_eV_per_A": 0.011}, "run_times": ["structure search with the learned potential PET-MAD and D3 (165 atoms): 234 s on 16 vCPUs (AMD EPYC).", "r²SCAN+rVV10 potentials and edges of a bulk crystal in our DFT code (5 atoms): 6 s on 16 vCPUs (AMD EPYC).", "HSE06 band edges of a bulk crystal in our DFT code (5 atoms): 9 s on 16 vCPUs (Intel Xeon).", "r²SCAN+rVV10 relaxation of a slab in our DFT code, 3 runs (60 to 165 atoms): 43 to 726 s each on 16 vCPUs (AMD EPYC, Intel Xeon).", "r²SCAN+rVV10 single point of a slab in our DFT code, 3 runs (60 to 165 atoms): 53 to 605 s each on 16 vCPUs (AMD EPYC)."]}